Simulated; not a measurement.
{"series": "Selective deposition: MoO₂Cl₂ [dichlorodioxomolybdenum] on a layer of Hhfac [hexafluoroacetylacetone (enol)] on each surface", "what_changes": "the surface", "about": "These values are gathered from the members' own records, and the series may have further members that aren't given here. A pair of members is compared in the methods that have both. The methods disagree on it if two put it in opposite orders, each by more than any stated margin, and it's otherwise too close to tell if one is within that margin. Signs are counted likewise. A percentage is null where the mean size is within the margin. Agreement between methods doesn't show that they're right.", "quantities": [{"quantity": "the whole precursor's adsorption energy on the full layer, in eV", "methods_and_checks": ["Plane-wave PAW DFT on slabs in the DFT code. Learned potentials proposed the structures, r²SCAN+rVV10 converged them, and any other method is a single point on those. Energies have no zero-point terms. Each member has the fastest of its searched reactions, by transition-state theory at 250 °C and 10 Pa, so the sort can change along the series. A product can fall back until its by-product leaves, or until a further step uses it up, which is assumed to take a second. An H atom that splits off an arriving molecule on a metal is assumed not to return. The layer is one packing in a small periodic cell, on an ideal slab, and a missing molecule repeats in every cell. A real layer has a range of gaps, and boundaries and dirt, and can spread aside to make room. A co-reactant can also change it, as by hydrolysing a silane's remaining ligands. So these numbers don't say whether a real film grows. No barrier in a layer has been checked against a measurement. Forty cases on layers were searched again, from another seed and with twice the effort. In r²SCAN+rVV10, 76 bound states moved by 0.06 eV on average (5% of the binding), and three were lower by 0.2 to 0.9 eV. 126 reactions' tops moved by 0.15 eV (13% of their mean distance from the gas's level): 12 were lower by 0.2 to 1.3 eV, and 14 higher by 0.2 to 1.0. So the fastest rate at 250 °C moved over a hundredfold on 17 of 75 faces. Both searches share their potentials and their rules for sites, and can miss the same path. These are calculated steps on ideal slabs, and no forecast of whether or where a film grows, even where the methods agree. A rule that we built on such steps called 22 of 50 published cases of selective deposition rightly (44%), where always saying “no selectivity” gets 25."], "members": [{"member": "amorphous Al₂O₃ with 7.2 OH per nm²", "r²SCAN+rVV10": -0.49, "rev-vdW-DF2": -0.36, "optB88-vdW": -0.58, "HSE06-D3(BJ)": -0.45, "ωB97M-V": -0.47}, {"member": "amorphous Si₃N₄ with 4.3 NH₂ and 4.3 NH per nm²", "r²SCAN+rVV10": -0.48, "rev-vdW-DF2": -0.33, "optB88-vdW": -0.53, "HSE06-D3(BJ)": -0.45}, {"member": "bare Mo(110)", "note": "It binds more strongly beyond a barrier to its entry.", "r²SCAN+rVV10": -0.43, "rev-vdW-DF2": -0.29, "optB88-vdW": -0.45}, {"member": "bare TiN(100)", "r²SCAN+rVV10": -0.41, "rev-vdW-DF2": -0.28, "optB88-vdW": -0.45}], "agreement": {"margin": 0.1, "all methods": {"on_each_member's_sign": {"agree": 4, "disagree": 0}, "on_each_pair's_order": {"agree": 0, "disagree": 0, "too_close_to_tell": 6}}, "rev-vdW-DF2 against r²SCAN+rVV10": {"on_each_member's_sign": {"agree": 4, "disagree": 0}, "on_each_pair's_order": {"agree": 0, "disagree": 0, "too_close_to_tell": 6}, "mean_difference": 0.137, "mean_absolute_difference_as_percent_of_the_mean_size": 30.4, "mean_absolute_difference_in_changes_between_members_as_percent_of_their_mean_size": null}, "optB88-vdW against r²SCAN+rVV10": {"on_each_member's_sign": {"agree": 4, "disagree": 0}, "on_each_pair's_order": {"agree": 0, "disagree": 0, "too_close_to_tell": 6}, "mean_difference": -0.05, "mean_absolute_difference_as_percent_of_the_mean_size": 11.0, "mean_absolute_difference_in_changes_between_members_as_percent_of_their_mean_size": null}, "HSE06-D3(BJ) against r²SCAN+rVV10": {"on_each_member's_sign": {"agree": 2, "disagree": 0}, "on_each_pair's_order": {"agree": 0, "disagree": 0, "too_close_to_tell": 1}, "mean_difference": 0.035, "mean_absolute_difference_as_percent_of_the_mean_size": 7.2, "mean_absolute_difference_in_changes_between_members_as_percent_of_their_mean_size": null}}}, {"quantity": "the energy of the fastest reaction's top on the full layer, from the reactants, in eV"}, {"quantity": "the whole precursor's adsorption energy on the layer with one molecule missing, in eV", "methods_and_checks": ["Plane-wave PAW DFT on slabs in the DFT code. Learned potentials proposed the structures, r²SCAN+rVV10 converged them, and any other method is a single point on those. Energies have no zero-point terms. Each member has the fastest of its searched reactions, by transition-state theory at 250 °C and 10 Pa, so the sort can change along the series. A product can fall back until its by-product leaves, or until a further step uses it up, which is assumed to take a second. An H atom that splits off an arriving molecule on a metal is assumed not to return. The layer is one packing in a small periodic cell, on an ideal slab, and a missing molecule repeats in every cell. A real layer has a range of gaps, and boundaries and dirt, and can spread aside to make room. A co-reactant can also change it, as by hydrolysing a silane's remaining ligands. So these numbers don't say whether a real film grows. No barrier in a layer has been checked against a measurement. Forty cases on layers were searched again, from another seed and with twice the effort. In r²SCAN+rVV10, 76 bound states moved by 0.06 eV on average (5% of the binding), and three were lower by 0.2 to 0.9 eV. 126 reactions' tops moved by 0.15 eV (13% of their mean distance from the gas's level): 12 were lower by 0.2 to 1.3 eV, and 14 higher by 0.2 to 1.0. So the fastest rate at 250 °C moved over a hundredfold on 17 of 75 faces. Both searches share their potentials and their rules for sites, and can miss the same path. These are calculated steps on ideal slabs, and no forecast of whether or where a film grows, even where the methods agree. A rule that we built on such steps called 22 of 50 published cases of selective deposition rightly (44%), where always saying “no selectivity” gets 25."], "members": [{"member": "amorphous Al₂O₃ with 7.2 OH per nm²", "r²SCAN+rVV10": -0.81, "rev-vdW-DF2": -0.48, "optB88-vdW": -0.77, "HSE06-D3(BJ)": -0.61, "ωB97M-V": -0.74}, {"member": "amorphous Si₃N₄ with 4.3 NH₂ and 4.3 NH per nm²", "r²SCAN+rVV10": -1.2, "rev-vdW-DF2": -0.98, "optB88-vdW": -1.22, "HSE06-D3(BJ)": -1.37}, {"member": "bare Mo(110)", "r²SCAN+rVV10": -3.99, "rev-vdW-DF2": -3.32, "optB88-vdW": -3.37}, {"member": "bare TiN(100)", "r²SCAN+rVV10": -2.97, "rev-vdW-DF2": -2.25, "optB88-vdW": -2.57}], "agreement": {"margin": 0.1, "all methods": {"on_each_member's_sign": {"agree": 4, "disagree": 0}, "on_each_pair's_order": {"agree": 6, "disagree": 0}}, "rev-vdW-DF2 against r²SCAN+rVV10": {"on_each_member's_sign": {"agree": 4, "disagree": 0}, "on_each_pair's_order": {"agree": 6, "disagree": 0}, "mean_difference": 0.485, "mean_absolute_difference_as_percent_of_the_mean_size": 21.6, "mean_absolute_difference_in_changes_between_members_as_percent_of_their_mean_size": 16.3}, "optB88-vdW against r²SCAN+rVV10": {"on_each_member's_sign": {"agree": 4, "disagree": 0}, "on_each_pair's_order": {"agree": 6, "disagree": 0}, "mean_difference": 0.26, "mean_absolute_difference_as_percent_of_the_mean_size": 12.0, "mean_absolute_difference_in_changes_between_members_as_percent_of_their_mean_size": 20.2}, "HSE06-D3(BJ) against r²SCAN+rVV10": {"on_each_member's_sign": {"agree": 2, "disagree": 0}, "on_each_pair's_order": {"agree": 1, "disagree": 0}, "mean_difference": 0.015, "mean_absolute_difference_as_percent_of_the_mean_size": 18.4, "mean_absolute_difference_in_changes_between_members_as_percent_of_their_mean_size": 94.9}}}, {"quantity": "the energy of the fastest reaction's top on the layer with one molecule missing, from the reactants, in eV"}]}